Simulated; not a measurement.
{"series": "Thermal ALD from MoCl4 and SiH3CH3", "what_changes": "the film or its face", "about": "These values are gathered from the members' own records, and the series may have further members that aren't given here. A pair of members is compared in the methods that have both. The methods disagree on it if two put it in opposite orders, each by more than any stated margin, and it's otherwise too close to tell if one is within that margin. Signs are counted likewise. A percentage is null where the mean size is within the margin. Agreement between methods doesn't show that they're right.", "quantities": [{"quantity": "the lowest temperature at which the film grows, limited or not, in K", "methods_and_checks": ["Our own mean-field simulations of thermal ALD on one face of the film, every 25 °C from 50 to 650 °C, with rate constants from plane-wave DFT: rev-vdW-DF2's structures and vibrations, and each functional's single points. The model has only the film's own surface and buries free carbon only where a quantity says so, so it can miss the decomposition that ends a real window. It assumes that by-products never return, so that an uphill cycle can run, that a dose of Si or B limits itself, and that just one layer of a compound film can react in a cycle, and mixes freely. It also assumes that H and a co-reactant's own species don't crowd the precursor's, though in DFT's layers they do. Many windows rest on that, so a note gives rev-vdW-DF2's value with shared crowding where it differs. Each cycle has its own list of steps, whose choice can change a carbon-bearing precursor's growth hundreds of times, and decide whether there is any. A full layer can jam, since a step's products need their whole size in it, which can give a false lack of growth. Growth can be very sensitive to those sizes: making one residue 7% smaller cut one cycle's a hundredfold, and giving fragments that differ only in H their own sizes, in place of one, moved some onsets by over 200 K, in several functionals alike. Growth counts as the film's where it's near its composition, the precursor doesn't go on depositing with its residues, and no one foreign solid stays favoured, with over one atom a nm² of its foreign elements on the face, through all the doses (in unlimited growth, the precursor's) of the last cycle, or of most of the last ones where they swing. One usually is after some dose, so a real film may be impure. Growth doesn't count as self-limited where a longer dose of the precursor, or of a co-reactant with Al or Zn, was found to raise the deposit steeply, to several layers. All four functionals put every checked deposition from a halide, a carbonyl or RuO4 too far uphill, by about half of its enthalpy's mean size, so a lack of growth, or etching, may be false even where they agree. This model missed our pass mark against published processes (70% of each outcome right, and temperatures within 50 K, better than guessing their median and 75% in order). So did an earlier version, whose cases guided its changes. It ran at its own doses, on flat faces, and is fitted to no case, but wasn't built blind to any. Growth counted, self-limited or not, at any temperature that the paper tried, unless one foreign solid stayed favoured. The figures are rev-vdW-DF2's. Its new cases are too few for a pass. Of 6 processes that grew the metal, it grew it in 3, but all of those are just old cases with one more dose. In 6 that grew an oxide or a nitride, it grew no metal, but nothing else either. For 7 precursors, its temperatures of decomposition were a mean 219 K from the published ones (42% of the absolute temperature; +162 K with its sign), or 120 K (23%; +40 K) if their carbon can become graphite, against 85 K for guessing their median. Many of the published ones are only upper bounds, and one is disputed. On the old cases, which are no test of the changes, it grew the metal in 19 of the 24 that did (RPBE in 4, and rev-vdW-DF2 in 2 if every adsorbate crowds every other), and wrongly in 3 of the 11 that didn't. It was off by 78 K (16%; +58 K) in 18 lowest reported temperatures of growth, against 47 K for guessing, and by 267 K (50%; +255 K) in 8 of decomposition, or 126 K (24%; +37 K) with graphite, against 86 K. Temperatures outside 50 to 650 °C count as those ends, and without graphite 9 of the 15 precursors didn't decompose below 650 °C. Most of the processes that grew the metal burn the ligands of Ru, Rh or Ir, and none confirms the model's growth from a chloride, or of a silicide or an aluminide. The model also missed our pass mark on published processes for Co, Cu, Ni, Pt, W and four nitrides, with no silicide or aluminide among them. They were listed beforehand, but the model was then changed after runs on closely related cycles, and a few weren't calculated. In rev-vdW-DF2 it grew the metal in 13 of 15 that did (7 if every adsorbate crowds every other, and 4 in RPBE), though two of those were only a Cu precursor's own decomposition. The count stayed at 13 until more of nitrogen's steps were added, which made it 14, but that came after these results had been seen, so the gain is no test. It grew the metal in just 2 of 12 more that had been set aside as poorer tests. It grew a conducting nitride in 2 of 10 that did, and only from 450 °C. Of 28 that gave an oxide, another nitride or nothing, it wrongly grew the conductor in 11 (4 with that crowding), and nothing in 14. With O₂ or O₃ as the only co-reactant, all 12 processes of Co, Cu, Ni and W really gave oxides, but it gave the metal in 7. It was off by a mean 122 K (23% of the absolute temperature; +89 K with its sign) in 11 lowest reported temperatures of growth, most of all on the nitrides, against 79 K for guessing their median. In 11 temperatures of decomposition, many only bounds and none on Cu or Ni, it was off by 264 K (51%; +264 K), or 135 K (26%; +84 K) with graphite, against 66 K. Those figures count as 650 °C the 2 that didn't grow below that, and the 7 that didn't decompose (1 with graphite)."], "members": [{"member": "Mo₃Si(110)", "note": "None up to 923 K in rev-vdW-DF2, r²SCAN+rVV10, optB88-vdW and RPBE. The cycles already deposit from 398 K in RPBE (solid C), and only the favouring of that solid keeps this from counting. How much of it would form wasn't calculated. MoCl3 leaves as fast as its vapour pressure in the model allows at 350 to 400 °C in r²SCAN+rVV10. That rate is an upper bound, and the pressure can be several powers of ten off, so any etching, onset or end of growth there is unsure. Such swings need the model's uniform layer, and may not be real. In rev-vdW-DF2 at 250 to 400 °C a dose converts or removes nearly all of the main solid in the one layer within reach, so with a deeper reach it might go on."}, {"member": "Mo₅Si₃(110)", "note": "None up to 923 K in rev-vdW-DF2, r²SCAN+rVV10, optB88-vdW and RPBE. MoCl3 leaves as fast as its vapour pressure in the model allows at 350 to 400 °C in rev-vdW-DF2; 350 to 425 °C in r²SCAN+rVV10; 375 to 425 °C in optB88-vdW. That rate is an upper bound, and the pressure can be several powers of ten off, so any etching, onset or end of growth there is unsure."}, {"member": "hexagonal MoSi₂(10-11)", "note": "None up to 923 K in RPBE. With shared crowding, 673 K. At 350 °C rev-vdW-DF2 favours solid MoCl2 after MoCl4, by 0.08 eV an atom; and SiC after SiH3CH3, by 0.46 eV an atom. The model keeps such atoms on top, for another dose to remove, so a real film may be less pure, or that solid. In rev-vdW-DF2 at 250 to 400 °C a dose converts or removes nearly all of the main solid in the one layer within reach, so with a deeper reach it might go on. Near or below the simulated amounts of Cl*, DFT's layers rebuild the face or react, so their saturation is unsure, and a real face may go on reacting."}, {"member": "tetragonal MoSi₂(110)", "note": "None up to 923 K in rev-vdW-DF2, r²SCAN+rVV10, optB88-vdW and RPBE. With shared crowding, 548 K. The cycles already deposit from 573 K in r²SCAN+rVV10 (solid C) and 448 K in optB88-vdW (solid C), and only the favouring of that solid keeps this from counting. How much of it would form wasn't calculated. MoCl3 leaves as fast as its vapour pressure in the model allows at 350 to 375 and 425 °C in r²SCAN+rVV10. That rate is an upper bound, and the pressure can be several powers of ten off, so any etching, onset or end of growth there is unsure."}, {"member": "tetragonal MoSi₂(112)", "note": "None up to 923 K in RPBE. With shared crowding, 773 K. The cycles already deposit from 623 K in optB88-vdW (solid C), and only the favouring of that solid keeps this from counting. How much of it would form wasn't calculated. At 350 °C rev-vdW-DF2 favours solid MoCl2 after MoCl4, by 0.08 eV an atom; and C after SiH3CH3, by 0.78 eV an atom. The model keeps such atoms on top, for another dose to remove, so a real film may be less pure, or that solid. In rev-vdW-DF2 at 300 to 400 °C a dose converts or removes nearly all of the main solid in the one layer within reach, so with a deeper reach it might go on. Near or below the simulated amounts of CHC* and Si*, DFT's layers rebuild the face or react, so their saturation is unsure, and a real face may go on reacting."}]}, {"quantity": "the width of the film's window of self-limited growth up to 400 °C, in K (25 for each temperature in it)", "methods_and_checks": ["Our own mean-field simulations of thermal ALD on one face of the film, every 25 °C from 50 to 650 °C, with rate constants from plane-wave DFT: rev-vdW-DF2's structures and vibrations, and each functional's single points. The model has only the film's own surface and buries free carbon only where a quantity says so, so it can miss the decomposition that ends a real window. It assumes that by-products never return, so that an uphill cycle can run, that a dose of Si or B limits itself, and that just one layer of a compound film can react in a cycle, and mixes freely. It also assumes that H and a co-reactant's own species don't crowd the precursor's, though in DFT's layers they do. Many windows rest on that, so a note gives rev-vdW-DF2's value with shared crowding where it differs. Each cycle has its own list of steps, whose choice can change a carbon-bearing precursor's growth hundreds of times, and decide whether there is any. A full layer can jam, since a step's products need their whole size in it, which can give a false lack of growth. Growth can be very sensitive to those sizes: making one residue 7% smaller cut one cycle's a hundredfold, and giving fragments that differ only in H their own sizes, in place of one, moved some onsets by over 200 K, in several functionals alike. Growth counts as the film's where it's near its composition, the precursor doesn't go on depositing with its residues, and no one foreign solid stays favoured, with over one atom a nm² of its foreign elements on the face, through all the doses (in unlimited growth, the precursor's) of the last cycle, or of most of the last ones where they swing. One usually is after some dose, so a real film may be impure. Growth doesn't count as self-limited where a longer dose of the precursor, or of a co-reactant with Al or Zn, was found to raise the deposit steeply, to several layers. All four functionals put every checked deposition from a halide, a carbonyl or RuO4 too far uphill, by about half of its enthalpy's mean size, so a lack of growth, or etching, may be false even where they agree. This model missed our pass mark against published processes (70% of each outcome right, and temperatures within 50 K, better than guessing their median and 75% in order). So did an earlier version, whose cases guided its changes. It ran at its own doses, on flat faces, and is fitted to no case, but wasn't built blind to any. Growth counted, self-limited or not, at any temperature that the paper tried, unless one foreign solid stayed favoured. The figures are rev-vdW-DF2's. Its new cases are too few for a pass. Of 6 processes that grew the metal, it grew it in 3, but all of those are just old cases with one more dose. In 6 that grew an oxide or a nitride, it grew no metal, but nothing else either. For 7 precursors, its temperatures of decomposition were a mean 219 K from the published ones (42% of the absolute temperature; +162 K with its sign), or 120 K (23%; +40 K) if their carbon can become graphite, against 85 K for guessing their median. Many of the published ones are only upper bounds, and one is disputed. On the old cases, which are no test of the changes, it grew the metal in 19 of the 24 that did (RPBE in 4, and rev-vdW-DF2 in 2 if every adsorbate crowds every other), and wrongly in 3 of the 11 that didn't. It was off by 78 K (16%; +58 K) in 18 lowest reported temperatures of growth, against 47 K for guessing, and by 267 K (50%; +255 K) in 8 of decomposition, or 126 K (24%; +37 K) with graphite, against 86 K. Temperatures outside 50 to 650 °C count as those ends, and without graphite 9 of the 15 precursors didn't decompose below 650 °C. Most of the processes that grew the metal burn the ligands of Ru, Rh or Ir, and none confirms the model's growth from a chloride, or of a silicide or an aluminide. The model also missed our pass mark on published processes for Co, Cu, Ni, Pt, W and four nitrides, with no silicide or aluminide among them. They were listed beforehand, but the model was then changed after runs on closely related cycles, and a few weren't calculated. In rev-vdW-DF2 it grew the metal in 13 of 15 that did (7 if every adsorbate crowds every other, and 4 in RPBE), though two of those were only a Cu precursor's own decomposition. The count stayed at 13 until more of nitrogen's steps were added, which made it 14, but that came after these results had been seen, so the gain is no test. It grew the metal in just 2 of 12 more that had been set aside as poorer tests. It grew a conducting nitride in 2 of 10 that did, and only from 450 °C. Of 28 that gave an oxide, another nitride or nothing, it wrongly grew the conductor in 11 (4 with that crowding), and nothing in 14. With O₂ or O₃ as the only co-reactant, all 12 processes of Co, Cu, Ni and W really gave oxides, but it gave the metal in 7. It was off by a mean 122 K (23% of the absolute temperature; +89 K with its sign) in 11 lowest reported temperatures of growth, most of all on the nitrides, against 79 K for guessing their median. In 11 temperatures of decomposition, many only bounds and none on Cu or Ni, it was off by 264 K (51%; +264 K), or 135 K (26%; +84 K) with graphite, against 66 K. Those figures count as 650 °C the 2 that didn't grow below that, and the 7 that didn't decompose (1 with graphite)."], "members": [{"member": "Mo₃Si(110)", "note": "MoCl3 leaves as fast as its vapour pressure in the model allows at 350 to 400 °C in r²SCAN+rVV10. That rate is an upper bound, and the pressure can be several powers of ten off, so any etching, onset or end of growth there is unsure. Such swings need the model's uniform layer, and may not be real. In rev-vdW-DF2 at 250 to 400 °C a dose converts or removes nearly all of the main solid in the one layer within reach, so with a deeper reach it might go on.", "rev-vdW-DF2": 0.0, "r²SCAN+rVV10": 0.0, "optB88-vdW": 0.0, "RPBE": 0.0}, {"member": "Mo₅Si₃(110)", "note": "MoCl3 leaves as fast as its vapour pressure in the model allows at 350 to 400 °C in rev-vdW-DF2; 350 to 425 °C in r²SCAN+rVV10; 375 to 425 °C in optB88-vdW. That rate is an upper bound, and the pressure can be several powers of ten off, so any etching, onset or end of growth there is unsure.", "rev-vdW-DF2": 0.0, "r²SCAN+rVV10": 0.0, "optB88-vdW": 0.0, "RPBE": 0.0}, {"member": "hexagonal MoSi₂(10-11)", "note": "With shared crowding, 25 K. At 350 °C rev-vdW-DF2 favours solid MoCl2 after MoCl4, by 0.08 eV an atom; and SiC after SiH3CH3, by 0.46 eV an atom. The model keeps such atoms on top, for another dose to remove, so a real film may be less pure, or that solid. In rev-vdW-DF2 at 250 to 400 °C a dose converts or removes nearly all of the main solid in the one layer within reach, so with a deeper reach it might go on. Near or below the simulated amounts of Cl*, DFT's layers rebuild the face or react, so their saturation is unsure, and a real face may go on reacting.", "RPBE": 0.0}, {"member": "tetragonal MoSi₂(110)", "note": "MoCl3 leaves as fast as its vapour pressure in the model allows at 350 to 375 and 425 °C in r²SCAN+rVV10. That rate is an upper bound, and the pressure can be several powers of ten off, so any etching, onset or end of growth there is unsure.", "rev-vdW-DF2": 0.0, "r²SCAN+rVV10": 0.0, "optB88-vdW": 0.0, "RPBE": 0.0}, {"member": "tetragonal MoSi₂(112)", "note": "With shared crowding, 0 K. At 350 °C rev-vdW-DF2 favours solid MoCl2 after MoCl4, by 0.08 eV an atom; and C after SiH3CH3, by 0.78 eV an atom. The model keeps such atoms on top, for another dose to remove, so a real film may be less pure, or that solid. In rev-vdW-DF2 at 300 to 400 °C a dose converts or removes nearly all of the main solid in the one layer within reach, so with a deeper reach it might go on. Near or below the simulated amounts of CHC* and Si*, DFT's layers rebuild the face or react, so their saturation is unsure, and a real face may go on reacting.", "rev-vdW-DF2": 75.0, "RPBE": 0.0}]}]}